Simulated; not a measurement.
{"formula": "Ti6C5O", "space_group": "C2/m", "property": "Bader charges", "method": {"name": "r²SCAN, with Bader's analysis of the density", "program": "our DFT code", "known_error": "In our tests on over 100 crystals, our DFT code's and VASP's mean charges of an element differed by 0.01 e in the median, and by about 0.3 e at most, in perchlorates, where our DFT code's match a calculation with all the electrons."}, "notes": ["A Bader charge is not an oxidation state: in a salt it's usually smaller, and in an alloy it also counts how the atoms share the space.", "Our own script averages the atoms' charges, and gives any maximum of the density on a bond between two like atoms of a non-metal or metalloid to those atoms.", "Electrons between the atoms, as in an electride, count as an atom's unless the density has a maximum there."], "values": {"mean_charges_e": {"Ti": 1.8, "C": -1.88, "O": -1.42}, "mean_basin_volumes_Å3": {"Ti": 7.8, "C": 12.6, "O": 10.8}}, "structure": {"cell": {"a": 5.292, "b": 9.158, "c": 5.288, "beta": 109.58}, "sites": [["Ti", "4i", 0.2442, 0, 0.7571], ["Ti", "8j", 0.2453, 0.1707, 0.2476], ["C", "2a", 0, 0, 0], ["C", "4g", 0, 0.3331, 0], ["C", "4h", 0, 0.1672, 0.5], ["O", "2d", 0, 0.5, 0.5]], "relaxed_in": "r²SCAN", "starting_structure": "a guess, made by putting other elements into another crystal's structure, and relaxing or resizing it with learned potentials"}, "ground_state": {"method": "r²SCAN", "program": "our DFT code", "energy_above_hull_meV_per_atom": 0, "magnetic_order": "none"}, "run_times": {"this_property": ["Our DFT code, r²SCAN single point with Bader charges (12 atoms, 768 k-points): 7 s on 16 vCPUs (AMD EPYC)."]}}